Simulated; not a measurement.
{"property": "nucleation of a metal on a surface: a small cluster, flat against heaped", "metal": "Mg", "atoms": 3, "substrate": "bare monoclinic HfO₂(-111)", "series": ["Mg clusters on bare monoclinic HfO₂(-111), by the number of atoms", "Clusters of 3 atoms on bare monoclinic HfO₂(-111), by the metal", "Clusters of 3 Mg atoms, by the substrate"], "slab": "The slab was cut from the bulk crystal, with 3 trilayers, of which the lowest is held. Its back is bare and relaxed. Its cell has 108 atoms.", "method": "Plane-wave PAW DFT, with a dipole correction, a 2×2 k-mesh and 0.03 eV of Gaussian smearing, from which the energies are extrapolated to none. r²SCAN+rVV10 (cutoff 570 eV) chose the structures. PBEsol (510 eV) and rev-vdW-DF2 (510 eV) relaxed those again wherever they give a value, with no wider search. All are on r²SCAN+rVV10's lattice. In the DFT code each final energy had a search for lower electronic states with collinear spins, which doesn't try every magnetic order. There is no spin–orbit, zero-point or thermal term, and no vibrations were calculated. The free atom is in each method's lowest state, which needn't be the real atom's.", "search": "The learned potentials PET-MAD-S v1.6.0 and PET-OMat-S v1.0.0 (with D3) and a third one relaxed 370 random, grown and altered starts, and any that split or came within 4.3 Å of its periodic image was dropped. r²SCAN+rVV10 at 450 eV on a 1×1 k-mesh shifted off Γ began to relax 21 of their low structures, and went on with 9, of which 3 had the full settings. A potential also chose some of the relaxations' steps, but every structure here ends on DFT's own forces (at most 0.06 eV/Å, or 0.08 in the other relaxed methods).", "definitions": "A cluster is heaped if an atom sits on top of others, or stands over 1.2 Å above one and clearly further from the slab, so an upright one counts. Any other is called flat, and can be tilted, puckered or even three-dimensional. Either may be a saddle. One under which a bond of the slab has parted counts apart, as reacted. Reactions, alloying and defects weren't searched for. But for their difference, the energies are of the lower of flat and heaped, and a positive binding is a gain.", "known_errors": "This method missed our own marks against measurements. In r²SCAN+rVV10, dimers' binding on metals had a median error of 47% (0.09 eV; always guessing the measured median gives 34%), too strong in 6 of 14, with the right sign in 10 of 11 changes over 0.1 eV. Lone atoms' binding, nearly all on metals, had a median error of 26% (0.53 eV; always guessing the measured median gives 15%), too strong in 21 of 26, with the right sign in 48 of 62 changes over 0.1 eV. Whether the flat cluster of six is the lower gave the observed wetting in 50 of 59 pairs, and wrongly said 'wets' in 9 and 'does not wet' in 0, while guessing that metals alone are wetted gets 50. No nitride, silica or passivated face was among these. A search of twice the effort from another seed, on 25 random pairs of this sort, ended over 0.1 eV lower for 8 of 129 structures and as much higher for 1 (by at most 1.2 eV, or 11% of that one's binding against free atoms). It found 6 forms that the first hadn't, and missed 3. With a denser mesh (and a metal one layer thicker) or a wider sheet, the binding per atom of 12 clusters of four against free atoms moved by at most 0.09 eV (2%). Heaped less flat moved by at most 0.11 eV (10% of its mean size), but for one case whose new search missed the lowest heap, by 2.0 eV.", "doubts": ["Some of these results are doubtful; see the notes after them."], "energies_eV": {"heaped less flat, for the whole cluster (positive if flat is lower)": {"r²SCAN+rVV10": 0.69, "PBEsol": 0.69, "rev-vdW-DF2": 0.51}, "binding per atom, against lone adatoms": {"r²SCAN+rVV10": 0.27, "PBEsol": 0.27, "rev-vdW-DF2": 0.16}, "binding of the last atom, against a lone adatom": {"r²SCAN+rVV10": 0.66, "PBEsol": 0.74, "rev-vdW-DF2": 0.55}, "energy per atom over the bulk metal": {"r²SCAN+rVV10": 0.56, "PBEsol": 0.59, "rev-vdW-DF2": 0.45}, "binding per atom, against free atoms": {"r²SCAN+rVV10": 1.26, "PBEsol": 1.12, "rev-vdW-DF2": 0.92}}, "agreement_on_the_sign": {"heaped less flat, for the whole cluster (positive if flat is lower)": "all 3 methods agree", "binding per atom, against lone adatoms": "all 3 methods agree"}, "structures_in_r²SCAN+rVV10": {"surface_cell_ang": [[11.87, 0.0], [-4.94, 11.03]], "flat": {"shape": "planar", "raised_atoms": 0, "distances_between_neighbours_ang": [2.82, 2.91], "each_atom's_nearest_in_the_slab_ang": ["O 2.51", "O 1.95", "O 1.96, O 2.21"], "heights_over_the_clean_slab's_highest_atom_but_H_ang": [1.44, 1.11, 1.0], "largest_move_of_a_slab_atom_but_H_ang": 0.45, "bader_charge_e": 1.89, "atoms'_Hirshfeld_moments_muB": [0.0, 0.0, 0.0], "moment_of_the_cell_muB": 0.0, "highest_filled_and_lowest_empty_level_on_the_mesh_from_the_vacuum_eV": [-3.73, -2.36], "binding_within_the_cluster_lifted_off_and_frozen_eV": 0.15, "binding_of_that_frozen_cluster_to_the_slab_eV": 3.62, "distance_to_its_periodic_image_ang": 8.1, "atoms_from_its_middle_ang": ["Mg -0.45 1.13 0.26", "Mg 2.22 0.30 -0.08", "Mg -1.77 -1.43 -0.18"], "nearest_slab_atoms_ang": ["O 2.92 1.75 -1.17", "O -3.39 -1.93 -1.16", "O -0.69 -2.85 -1.48", "O 2.77 -0.77 -2.03", "O 0.36 0.65 -2.07", "O -1.40 -0.90 -3.10", "Hf -2.37 -2.84 -2.76", "Hf -1.75 1.14 -2.46", "Hf 0.65 -1.36 -2.27", "Hf 3.92 0.91 -2.69", "Hf 1.23 2.67 -2.04"]}, "heaped": {"shape": "planar", "raised_atoms": 1, "distances_between_neighbours_ang": [2.87, 2.94], "each_atom's_nearest_in_the_slab_ang": ["O 1.95, O 2.18", "O 3.17, Hf 3.57", "O 2.07"], "heights_over_the_clean_slab's_highest_atom_but_H_ang": [1.27, 2.31, 1.09], "largest_move_of_a_slab_atom_but_H_ang": 0.48, "atoms'_Hirshfeld_moments_muB": [0.0, 0.2, 0.0], "moment_of_the_cell_muB": 0.0, "highest_filled_and_lowest_empty_level_on_the_mesh_from_the_vacuum_eV": [-3.31, -2.5], "binding_within_the_cluster_lifted_off_and_frozen_eV": 0.09, "binding_of_that_frozen_cluster_to_the_slab_eV": 2.99, "distance_to_its_periodic_image_ang": 7.1, "atoms_from_its_middle_ang": ["Mg -2.41 -1.03 -0.29", "Mg -0.13 0.36 0.75", "Mg 2.53 0.68 -0.47"], "nearest_slab_atoms_ang": ["O -3.92 -1.06 -1.52", "O 2.28 2.43 -1.53", "O -1.22 -1.94 -1.87", "O 2.02 0.21 -3.15", "Hf 3.43 1.75 -3.08", "Hf -2.93 -1.92 -3.13", "O -0.45 1.66 -2.12", "Hf 3.28 -1.56 -2.84", "O 5.28 1.77 -2.06"]}}, "lone_adatom": {"binding_against_the_free_atom_eV": {"r²SCAN+rVV10": 0.99, "PBEsol": 0.85, "rev-vdW-DF2": 0.77}, "in_r²SCAN+rVV10": {"each_atom's_nearest_in_the_slab_ang": ["O 1.98"], "heights_over_the_clean_slab's_highest_atom_but_H_ang": [1.23], "largest_move_of_a_slab_atom_but_H_ang": 0.27, "bader_charge_e": 0.5, "atoms'_Hirshfeld_moments_muB": [0.0], "moment_of_the_cell_muB": 0.0, "highest_filled_and_lowest_empty_level_on_the_mesh_from_the_vacuum_eV": [-4.23, -2.4]}}, "free_atom's_unpaired_electrons": {"r²SCAN+rVV10": 0.0, "PBEsol": 0.0, "rev-vdW-DF2": 0.0, "HSE06+D3(BJ)": 0.0}, "bulk_metal_cohesive_energy_eV": {"r²SCAN+rVV10": 1.82, "PBEsol": 1.72, "rev-vdW-DF2": 1.37}, "clean_slab_in_r²SCAN+rVV10": {"band_edges_from_the_vacuum_on_a_2x2_mesh_through_Gamma_eV": [-6.84, -2.35]}, "other_runs": "Those of the lone adatom, the clean slab and the other references are in this pair's record of two atoms, and each smaller cluster's in its own.", "notes_on_the_results": {"doubts": ["With 1 Mg a reacted structure lies lower in r²SCAN+rVV10, so the intact ones that the energies use are only metastable."]}, "run_times": ["relaxations with a learned potential, and not DFT, 4 runs (111 atoms): 1 to 19 s each on one shared H100.", "search for a cluster's structures on the learned potential PET-MAD-S v1.6.0 (111 atoms): 896 s on 8 vCPUs (AMD EPYC).", "search for a cluster's structures on the learned potential PET-OMat-S v1.0.0 (111 atoms): 718 s on 8 vCPUs (AMD EPYC).", "r²SCAN+rVV10 points of a first look at a cluster, in the DFT code, 11 runs (111 atoms): 335 to 881 s each on 8 vCPUs (AMD EPYC 9755, Intel Xeon).", "r²SCAN+rVV10 points of a first look at a cluster (first steps chosen on PET-MAD-S v1.6.0, corrected to them), in the DFT code, 3 runs (111 atoms): 498 to 660 s each on 8 vCPUs (AMD EPYC 9755).", "r²SCAN+rVV10 points of a first look at a cluster (first steps chosen on PET-OMat-S v1.0.0, corrected to them), in the DFT code, 7 runs (111 atoms): 292 to 849 s each on 8 vCPUs (AMD EPYC 9755, Intel Xeon).", "r²SCAN+rVV10 points that relax a cluster, in the DFT code, 6 runs (111 atoms): 80 to 742 s each on 8 vCPUs (AMD EPYC, AMD EPYC 9755, Intel Xeon).", "r²SCAN+rVV10 points that relax a cluster (first steps chosen on PET-OMat-S v1.0.0, corrected to them), in the DFT code, 3 runs (111 atoms): 951 to 1,933 s each on 8 vCPUs (AMD EPYC 9755, Intel Xeon).", "r²SCAN+rVV10 points that relax a cluster, with the search for lower states, in the DFT code, 3 runs (111 atoms): 1,120 to 3,886 s each on 16 vCPUs (AMD EPYC, Intel Xeon, Intel Xeon 6975P-C).", "PBEsol points that relax a cluster, with the search for lower states, in the DFT code, 2 runs (111 atoms): 583 to 820 s each on 16 vCPUs (Intel Xeon 6975P-C).", "rev-vdW-DF2 points that relax a cluster, with the search for lower states, in the DFT code, 2 runs (111 atoms): 1,047 to 1,212 s each on 16 vCPUs (Intel Xeon, Intel Xeon 6975P-C).", "r²SCAN+rVV10 single points of a cluster lifted off its slab, with the search for lower states, in the DFT code, 2 runs (3 atoms): 237 to 360 s each on 8 vCPUs (AMD EPYC 9755)."]}